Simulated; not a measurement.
{"formula": "CaLaSn", "space_group": "I4/mmm", "property": "plasma frequency and Fermi velocity", "method": {"name": "r²SCAN", "program": "The DFT code and BoltzTraP2 26.3.1", "known_error": "In our tests on 28 metals, its plasma frequencies missed the measured ones by 13% in the median and were mostly too high, most of all in the magnets Fe and FeSn, at 1.7 and 2.6 times the measured."}, "notes": ["BoltzTraP2 interpolated the bands from 1635 irreducible k-points. The sums over the Fermi surface are at 300 K, without spin–orbit coupling. The plasma frequency is Drude's, unscreened. All electrons are taken to have one mean free path λ, which isn't calculated. Correlations that make electrons heavier are left out."], "caution": "Some of these results are doubtful; see the notes after them.", "values": {"plasma_frequency_eV": 0.88, "rms_fermi_velocity_1e5_m_per_s": 2.04, "resistivity_times_mean_free_path_1e-16_ohm_m2": 143, "lowest_plasma_frequency_eV": 0.73, "highest_plasma_frequency_eV": 0.95, "resistivity_times_mean_free_path_along_best_axis_1e-16_ohm_m2": 131, "resistivity_times_mean_free_path_along_worst_axis_1e-16_ohm_m2": 174}, "structure": {"cell": {"a": 4.79, "c": 17.477}, "sites": [["Ca", "4c", 0, 0.5, 0], ["La", "4e", 0, 0, 0.1743], ["Sn", "4e", 0, 0, 0.3637]], "relaxed_in": "r²SCAN", "starting_structure": "a guess, made by putting other elements into another crystal's structure, and relaxing or resizing it with learned potentials"}, "ground_state": {"method": "r²SCAN", "program": "dft", "energy_above_hull_meV_per_atom": 0, "magnetic_order": "none"}, "notes_on_the_results": {"notes": ["The plasma frequency is 0.95 eV in the ab plane and 0.73 along c, with a root mean square of 0.88. On their own k-mesh, these sums have 0.24 states per eV and atom at the Fermi level.", "The resistivity times λ is 131 × 10⁻¹⁶ Ω m² in the ab plane and 174 along c, with a harmonic mean of 143.", "In this method it has few carriers, whose number rests on a slight overlap of the bands, so these figures are only rough."]}, "run_times": {"this_property": ["r²SCAN single point with band energies, 2 runs (6 atoms, 243 k-points): 18 s (bands at 108 k-points) and 20 s (bands at 46 k-points) on 4 vCPUs (AMD EPYC).", "r²SCAN single point with band energies, 7 runs (6 atoms, 243 k-points): from 8 s (bands at 320 k-points) to 25 s (bands at 1,635 k-points) on 16 vCPUs (AMD EPYC), summing to 93 s.", "BoltzTraP2, band interpolation and Boltzmann transport, 5 runs (6 atoms, 6 bands): from 2 s (46 irreducible k-points) to 17 s (1,635 irreducible k-points) on 4 vCPUs (Intel Xeon), summing to 29 s.", "Together these used 29 vCPU-minutes."]}}